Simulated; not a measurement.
{"property": "nucleation of a metal on a surface: a small cluster, flat against heaped", "metal": "Bi", "atoms": 6, "substrate": "a free monolayer of MoS₂, with one top S in 16 missing", "series": ["Bi clusters on a free monolayer of MoS₂, with one top S in 16 missing, by the number of atoms", "Clusters of 6 atoms on a free monolayer of MoS₂, with one top S in 16 missing, by the metal", "Clusters of 6 Bi atoms, by the substrate"], "slab": "The sheet has the bulk crystal's lattice, and one atom is held so that it can't drift. Its cell has 47 atoms.", "method": "Plane-wave PAW DFT in our DFT code, with a dipole correction, a 2×2 k-mesh and 0.03 eV of Gaussian smearing, from which the energies are extrapolated to none. r²SCAN+rVV10 (cutoff 450 eV) chose the structures. PBEsol (420 eV) and rev-vdW-DF2 (420 eV) relaxed those again wherever they give a value, with no wider search. All are on r²SCAN+rVV10's lattice. HSE06+D3(BJ) (420 eV) gives single points on r²SCAN+rVV10's structures. In our DFT code each final energy had a search for lower electronic states with collinear spins, which doesn't try every magnetic order. There is no spin–orbit, zero-point or thermal term, and no vibrations were calculated. The free atom is in each method's lowest state, which needn't be the real atom's.", "search": "The learned potentials PET-MAD-S v1.6.0 and PET-OMat-S v1.0.0 (with D3) and a third one relaxed 526 random, grown and altered starts, and any that split or came within 4.3 Å of its periodic image was dropped. r²SCAN+rVV10 at 450 eV on a 1×1 k-mesh shifted off Γ began to relax 19 of their low structures, and went on with 5, of which 3 had the full settings. A potential also chose some of the relaxations' steps, but every structure here ends on DFT's own forces (at most 0.06 eV/Å, or 0.08 in the other relaxed methods).", "definitions": "A cluster is heaped if an atom sits on top of others, or stands over 1.2 Å above one and clearly further from the slab, so an upright one counts. Any other is called flat, and can be tilted, puckered or even three-dimensional. Either may be a saddle. One under which a bond of the slab has parted counts apart, as reacted. Reactions, alloying and defects weren't searched for. But for their difference, the energies are of the lower of flat and heaped, and a positive binding is a gain.", "known_errors": "This method missed our own marks against measurements. In r²SCAN+rVV10, dimers' binding on metals had a median error of 47% (0.09 eV; always guessing the measured median gives 34%), too strong in 6 of 14, with the right sign in 10 of 11 changes over 0.1 eV. Lone atoms' binding, nearly all on metals, had a median error of 26% (0.53 eV; always guessing the measured median gives 15%), too strong in 21 of 26, with the right sign in 48 of 62 changes over 0.1 eV. Whether the flat cluster of six is the lower gave the observed wetting in 50 of 59 pairs, and wrongly said 'wets' in 9 and 'does not wet' in 0, while guessing that metals alone are wetted gets 50. No nitride, silica or passivated face was among these. A search of twice the effort from another seed, on 25 random pairs of this sort, ended over 0.1 eV lower for 8 of 129 structures and as much higher for 1 (by at most 1.2 eV, or 11% of that one's binding against free atoms). It found 6 forms that the first hadn't, and missed 3. With a denser mesh (and a metal one layer thicker) or a wider sheet, the binding per atom of 12 clusters of four against free atoms moved by at most 0.09 eV (2%). Heaped less flat moved by at most 0.11 eV (10% of its mean size), but for one case whose new search missed the lowest heap, by 2.0 eV.", "doubts": ["The lone adatom sits in the cell's one vacancy, so a binding against lone adatoms or smaller clusters sets one cluster on one vacancy against parts that each have their own. It's far weaker than the binding of an atom that arrives over the perfect sheet, and a negative value doesn't mean that the atoms repel.", "Some of these results are doubtful; see the notes after them."], "note": "Its flat form's atoms differ in height by 0.9 Å, so that form isn't a level layer.", "energies_eV": {"heaped less flat, for the whole cluster (positive if flat is lower)": {"r²SCAN+rVV10": -3.27, "PBEsol": -3.59, "rev-vdW-DF2": -3.06, "HSE06+D3(BJ)": -3.79}, "binding per atom, against lone adatoms": {"r²SCAN+rVV10": -0.57, "PBEsol": -0.66, "rev-vdW-DF2": -0.52, "HSE06+D3(BJ)": -0.96}, "binding of the last atom, against a lone adatom": {"r²SCAN+rVV10": -0.41, "PBEsol": -0.52, "rev-vdW-DF2": -0.36}, "binding per atom, against free atoms": {"r²SCAN+rVV10": 2.36, "PBEsol": 2.74, "rev-vdW-DF2": 2.62, "HSE06+D3(BJ)": 2.77}, "binding against two clusters, of 4 and 2 atoms": {"r²SCAN+rVV10": 1.17, "PBEsol": 0.91, "rev-vdW-DF2": 1.07, "HSE06+D3(BJ)": 0.54}, "binding against two clusters, of 3 and 3 atoms": {"r²SCAN+rVV10": 1.87, "PBEsol": 1.71, "rev-vdW-DF2": 1.8}}, "agreement_on_the_sign": {"heaped less flat, for the whole cluster (positive if flat is lower)": "all 4 methods agree", "binding per atom, against lone adatoms": "all 4 methods agree"}, "structures_in_r²SCAN+rVV10": {"surface_cell_ang": [[12.69, 0.0], [-6.35, 10.99]], "flat": {"shape": "three-dimensional", "raised_atoms": 0, "distances_between_neighbours_ang": [2.86, 2.89, 2.92, 2.92, 2.95, 2.95, 3.45], "each_atom's_nearest_in_the_slab_ang": ["S 3.94", "S 2.87", "S 2.86", "S 3.02", "S 3.61", "S 3.58"], "heights_over_the_clean_slab's_highest_atom_but_H_ang": [3.62, 2.78, 2.79, 2.96, 3.53, 3.24], "largest_move_of_a_slab_atom_but_H_ang": 0.07, "bader_charge_e": 0.86, "atoms'_Hirshfeld_moments_muB": [-0.4, 0.0, 0.1, -0.1, 0.0, -0.3], "moment_of_the_cell_muB": 0.0, "highest_filled_and_lowest_empty_level_on_the_mesh_from_the_vacuum_eV": [-4.17, -3.8], "binding_within_the_cluster_lifted_off_and_frozen_eV": 9.0, "binding_of_that_frozen_cluster_to_the_slab_eV": 1.89, "distance_to_its_periodic_image_ang": 5.0, "atoms_from_its_middle_ang": ["Bi -0.46 2.04 0.47", "Bi 3.57 -2.72 -0.37", "Bi -3.01 3.25 -0.36", "Bi 0.66 -2.69 -0.20", "Bi 2.09 -0.28 0.38", "Bi -2.85 0.41 0.08"], "nearest_slab_atoms_ang": ["S -2.64 3.19 -3.20", "S 3.80 -2.33 -3.21", "S 0.52 -2.32 -3.19"]}, "heaped": {"shape": "three-dimensional", "raised_atoms": 4, "distances_between_neighbours_ang": [2.95, 2.97, 2.97, 2.98, 3.1, 3.11, 3.18, 3.2, 3.65], "each_atom's_nearest_in_the_slab_ang": ["S 3.61", "S 3.08", "Mo 2.82, Mo 2.83, Mo 2.84, S 3.24, S 3.24, S 3.24", "S 3.10", "S 5.65", "S 3.69"], "heights_over_the_clean_slab's_highest_atom_but_H_ang": [3.21, 2.98, 0.55, 3.02, 5.47, 3.29], "largest_move_of_a_slab_atom_but_H_ang": 0.15, "bader_charge_e": 0.92, "atoms'_Hirshfeld_moments_muB": [0.0, 0.0, 0.0, 0.0, 0.0, 0.0], "moment_of_the_cell_muB": 0.0, "highest_filled_and_lowest_empty_level_on_the_mesh_from_the_vacuum_eV": [-4.47, -3.18], "binding_within_the_cluster_lifted_off_and_frozen_eV": 9.28, "binding_of_that_frozen_cluster_to_the_slab_eV": 4.88, "distance_to_its_periodic_image_ang": 7.0, "atoms_from_its_middle_ang": ["Bi 1.62 -1.02 0.12", "Bi -0.90 -2.57 -0.10", "Bi 2.12 2.79 -2.54", "Bi -2.44 -0.06 -0.06", "Bi -0.46 -0.64 2.38", "Bi 0.06 1.51 0.20"], "nearest_slab_atoms_ang": ["Mo 3.74 3.72 -4.66", "Mo 0.49 3.72 -4.66", "Mo 2.11 0.91 -4.67", "S -1.06 -2.72 -3.17", "S -2.66 0.04 -3.15", "S 3.71 5.55 -3.12", "S 0.52 5.55 -3.11", "S 5.31 2.78 -3.11", "S 3.70 0.02 -3.11", "S -1.08 2.78 -3.12", "S 0.52 0.01 -3.15"]}}, "states_in_HSE06+D3(BJ)": {"flat": {"moment_of_the_cell_muB": 0.0, "highest_filled_and_lowest_empty_level_on_the_mesh_from_the_vacuum_eV": [-4.17, -3.6]}, "heaped": {"moment_of_the_cell_muB": 0.0, "highest_filled_and_lowest_empty_level_on_the_mesh_from_the_vacuum_eV": [-4.66, -3.0]}, "clean slab": {"band_edges_from_the_vacuum_on_a_3x3_mesh_through_Gamma_eV": [-6.25, -4.62]}, "D3's_part_of_heaped_less_flat_which_can_jump_with_coordination_eV": -0.22}, "lone_adatom": {"binding_against_the_free_atom_eV": {"r²SCAN+rVV10": 2.93, "PBEsol": 3.41, "rev-vdW-DF2": 3.14, "HSE06+D3(BJ)": 3.73}, "in_r²SCAN+rVV10": {"each_atom's_nearest_in_the_slab_ang": ["Mo 2.86, Mo 2.87, Mo 2.90, S 3.19, S 3.20, S 3.24"], "heights_over_the_clean_slab's_highest_atom_but_H_ang": [0.61], "largest_move_of_a_slab_atom_but_H_ang": 0.14, "bader_charge_e": 0.35, "atoms'_Hirshfeld_moments_muB": [0.2], "moment_of_the_cell_muB": 1.0, "highest_filled_and_lowest_empty_level_on_the_mesh_from_the_vacuum_eV": [-5.63, -5.39]}}, "free_atom's_unpaired_electrons": {"r²SCAN+rVV10": 3.0, "PBEsol": 3.0, "rev-vdW-DF2": 3.0, "HSE06+D3(BJ)": 3.0, "r²SCAN+rVV10 in VASP": 3.0}, "clean_slab_in_r²SCAN+rVV10": {"band_edges_from_the_vacuum_on_a_3x3_mesh_through_Gamma_eV": [-6.02, -4.85]}, "other_runs": "Those of the lone adatom, the clean slab and the other references are in this pair's record of two atoms, and each smaller cluster's in its own.", "notes_on_the_results": {"doubts": ["Only the heaped cluster has an atom in the vacancy, so heaped less flat is largely the vacancy's binding, and not a preference of shape."]}, "run_times": ["relaxations with a learned potential, and not DFT, 5 runs (53 atoms): 1 to 29 s each on one shared H100.", "search for a cluster's structures on the learned potential PET-MAD-S v1.6.0 (53 atoms): 538 s on 8 vCPUs (AMD EPYC).", "search for a cluster's structures on the learned potential PET-OMat-S v1.0.0 (53 atoms): 295 s on 8 vCPUs (AMD EPYC).", "r²SCAN+rVV10 points of a first look at a cluster, in our DFT code, 7 runs (53 atoms): 84 to 245 s each on 8 vCPUs (AMD EPYC, AMD EPYC 9755, Intel Xeon).", "r²SCAN+rVV10 points of a first look at a cluster (first steps chosen on PET-MAD-S v1.6.0, corrected to them), in our DFT code, 5 runs (53 atoms): 98 to 188 s each on 8 vCPUs (AMD EPYC, AMD EPYC 9755).", "r²SCAN+rVV10 points of a first look at a cluster (first steps chosen on PET-OMat-S v1.0.0, corrected to them), in our DFT code, 7 runs (53 atoms): 81 to 132 s each on 8 vCPUs (AMD EPYC, AMD EPYC 9755).", "r²SCAN+rVV10 points that relax a cluster (first steps chosen on PET-OMat-S v1.0.0, corrected to them), in our DFT code (53 atoms): 96 s on 8 vCPUs (AMD EPYC).", "r²SCAN+rVV10 points that relax a cluster, in our DFT code, 3 runs (53 atoms): 31 to 57 s each on 8 vCPUs (AMD EPYC 9755).", "r²SCAN+rVV10 points that relax a cluster (first steps chosen on PET-MAD-S v1.6.0, corrected to them), in our DFT code (53 atoms): 53 s on 8 vCPUs (Intel Xeon).", "r²SCAN+rVV10 points that relax a cluster, with the search for lower states (first steps chosen on PET-OMat-S v1.0.0, corrected to them), in our DFT code (53 atoms): 485 s on 16 vCPUs (AMD EPYC 9755).", "r²SCAN+rVV10 points that relax a cluster, with the search for lower states, in our DFT code (53 atoms): 330 s on 16 vCPUs (Intel Xeon).", "r²SCAN+rVV10 points that relax a cluster, with the search for lower states (first steps chosen on PET-MAD-S v1.6.0, corrected to them), in our DFT code (53 atoms): 283 s on 16 vCPUs (AMD EPYC).", "PBEsol points that relax a cluster, with the search for lower states (first steps chosen on PET-OMat-S v1.0.0, corrected to them), in our DFT code (53 atoms): 295 s on 16 vCPUs (AMD EPYC 9755).", "rev-vdW-DF2 points that relax a cluster, with the search for lower states (first steps chosen on PET-OMat-S v1.0.0, corrected to them), in our DFT code (53 atoms): 385 s on 16 vCPUs (AMD EPYC 9755).", "HSE06+D3(BJ) single point of a cluster on its slab, with the search for lower states, in our DFT code, 2 runs (53 atoms): 38 to 56 s each on one H100.", "r²SCAN+rVV10 single points of a cluster lifted off its slab, with the search for lower states, in our DFT code, 2 runs (6 atoms): 151 to 169 s each on 8 vCPUs (AMD EPYC, AMD EPYC 9755).", "PBEsol points that relax a cluster, with the search for lower states (first steps chosen on PET-MAD-S v1.6.0, corrected to them), in our DFT code (53 atoms): 197 s on 16 vCPUs (Intel Xeon).", "rev-vdW-DF2 points that relax a cluster, with the search for lower states (first steps chosen on PET-MAD-S v1.6.0, corrected to them), in our DFT code (53 atoms): 94 s on 16 vCPUs (AMD EPYC 9755)."]}